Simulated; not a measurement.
{"formula": "ScRu6As4", "space_group": "P-6m2", "property": "orbital make-up of the electronic states", "method": {"name": "r²SCAN, with Löwdin's projections of the states", "program": "our DFT code", "known_error": "In our tests on 61 crystals, our DFT code and VASP agreed within 0.05 eV on a centre and 1 point on a share nine times in ten, but another choice of orbitals often changes a share by 10 to 60% of itself, and typically moves a centre by 0.1 eV, or by 0.3 for an early metal's d and 0.7 for a metal's p."}, "notes": ["Our DFT code projects the states on free atoms' orbitals, made orthogonal by Löwdin's method, and our own script averages over energy, so counts and shares are approximate.", "A shell's centre is the mean energy of the middle 80% of its filled states, over all its element's atoms, and its marks are the means around their 10% and 90% points. Its count includes its share of the bonds, so a formally empty shell has one too.", "Energies are from the Fermi level, and states are counted down to −12 eV, or −17 for Sc 3d, As 4s and As 4p. A shell may have gaps between its marks, so its centre is a mean and needn't be a level. Weight in a distant band can pull a mark far out, and the centre too.", "Densities of states are of both spins, and are converged to about 5%, except beside narrow peaks and in dips. Those at the Fermi level are averaged over about 0.1 eV, so beside a steep edge they take in its tail.", "The rest of the states lies in shells that aren't named, such as most elements' outer s, or in no orbital, as between the atoms. Most metals' empty p shells aren't projected on, so their neighbours' counts and shares take in part of that weight.", "The d shell of Sc is wide enough to take in part of the neighbours' states, so its weight in the filled states and at the Fermi level can be too high."], "structure": {"cell": {"a": 7.126, "c": 3.759}, "sites": [["Sc", "1a", 0, 0, 0], ["Ru", "3j", 0.5365, 0.4635, 0], ["Ru", "3k", 0.1982, 0.8018, 0.5], ["As", "1c", "1/3", "2/3", 0], ["As", "3k", 0.8137, 0.1863, 0.5]], "relaxed_in": "r²SCAN", "starting_structure": "a guess, made by putting other elements into another crystal's structure, and relaxing or resizing it with learned potentials"}, "values": {"filled_shells": {"Sc 3d": {"electrons_per_atom": 1.8, "centre_eV": -2.35, "lower_mark_eV": -6.8, "upper_mark_eV": -0.5}, "Ru 4d": {"electrons_per_atom": 7.3, "centre_eV": -2.5, "lower_mark_eV": -5.5, "upper_mark_eV": -0.6}, "As 4s": {"electrons_per_atom": 1.5, "centre_eV": -12.39, "lower_mark_eV": -13.3, "upper_mark_eV": -7.9}, "As 4p": {"electrons_per_atom": 3.4, "centre_eV": -4.92, "lower_mark_eV": -6.7, "upper_mark_eV": -2.0}}, "states_at_the_fermi_level_per_eV_per_atom": 0.44, "mean_states_per_eV_per_atom_in_ranges_from_the_fermi_level": {"−1.5 to 0 eV": 1.11, "−0.3 to 0 eV": 0.5, "0 to 0.3 eV": 0.39, "0 to 1.5 eV": 0.48}, "shares_at_the_fermi_level_percent": {"Ru 4d": 73, "As 4p": 11, "Sc 3d": 7, "As 4s": 3, "the rest": 5}, "states_at_the_fermi_level_per_eV_per_atom_of_its_element": {"Sc 3d": 0.34, "Ru 4d": 0.58, "As 4s": 0.04, "As 4p": 0.14}}, "ground_state": {"method": "r²SCAN", "program": "our DFT code", "energy_above_hull_meV_per_atom": 49, "magnetic_order": "none"}, "notes_on_the_results": {"notes": ["Within 1.5 eV of the Fermi level the density of states, per eV and atom and averaged over about 0.1 eV, is highest (1.74) at −0.90 eV. It stays above half of that from −1.63 to −0.38 eV, which reaches beyond those 1.5 eV. Within 1.5 eV of the Fermi level it is lowest (0.34) at +0.15 eV."]}, "run_times": {"this_property": ["Our DFT code, r²SCAN single point with density of states (11 atoms, 360 k-points, 2,178-point k-mesh for the density of states): 36 s on 16 vCPUs (AMD EPYC)."]}}